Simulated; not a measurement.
{"formula": "RbNa3WO5", "space_group": "C2/m", "property": "band gap", "method": {"name": "HSE06, without phonons or spin–orbit coupling, but for the values that name the coupling", "program": "dft"}, "notes": ["The change that spin–orbit coupling makes to the gap is from HSE06 made self-consistent with it.", "Coordinates of k are in the reciprocal axes of the conventional cell."], "structure": {"cell": {"a": 8.979, "b": 7.68, "c": 9.01, "beta": 104.16}, "sites": [["Rb", "4g", 0, 0.2508, 0], ["Na", "4i", 0.1894, 0, 0.7675], ["Na", "8j", 0.0975, 0.2536, 0.3894], ["W", "4i", 0.3104, 0, 0.2458], ["O", "4i", 0.102, 0, 0.2608], ["O", "4i", 0.2569, 0, 0.0383], ["O", "4i", 0.4753, 0, 0.7455], ["O", "8j", 0.1649, 0.2825, 0.6587]], "relaxed_in": "r²SCAN", "starting_structure": "a guess, made by putting other elements into another crystal's structure, and relaxing or resizing it with learned potentials"}, "values": {"band_gap_eV": 5.34, "gap_type": "direct", "valence_top_at": "Γ", "conduction_bottom_at": "Γ", "least_direct_gap_eV": 5.34, "band_gap_with_spin_orbit_eV": 5.28, "gap_type_with_spin_orbit": "indirect, but nearly direct", "least_direct_gap_with_spin_orbit_eV": 5.31}, "ground_state": {"method": "r²SCAN", "program": "dft", "energy_above_hull_meV_per_atom": 0, "band_gap_eV": 4.22, "band_gap_with_spin_orbit_eV": 4.15, "magnetic_order": "none"}, "notes_on_the_results": {"notes": ["The valence bands are as high at a point near k = (0.1, 0, −0.3), to within 0.01 eV."], "on_the_method": {"known_error": "In our tests on 35 oxides of early transition metals to which it gave over 4 eV, HSE06's gap was always wider than the measured one, mostly an edge of absorption, by 1.0 eV on average."}}, "run_times": {"this_property": ["HSE06 single point with band energies, 2 runs (20 atoms): 9 s (16 k-points, bands at 2 k-points) and 21 s (18 k-points, bands at 6 k-points) on 16 vCPUs.", "HSE06+SOC single point with band energies (20 atoms, 16 k-points, bands at 2 k-points): 44 s on 32 vCPUs (AMD EPYC).", "Together these used 31 vCPU-minutes."]}}